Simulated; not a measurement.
{"property": "local vibrational modes of a defect", "host": "monoclinic ZrO₂", "formula": "ZrO2", "defect": "Si on a site of Zr paired with an interstitial O", "symbol": "Si_Zr–O_i", "charge": "-2", "space_group_of_the_host": "P2_1/c", "series": ["Local modes of Si on a site of Zr paired with another defect, in monoclinic ZrO₂", "Local modes of Si_Zr–O_i in monoclinic ZrO₂, by charge", "Local modes of Si_Zr–O_i(-2) across hosts"], "method": "Every value is calculated by DFT, and not measured, in the plane-wave PAW program VASP 6.6.1, and is in the meta-GGA r²SCAN unless it's under another method's name. The cell has 144 sites, on the lattice of r²SCAN in our DFT code, with one mean-value k-point, a cutoff of 500 eV and the PAW files O_GW_new, Si and Zr_sv_GW. Its charge has a uniform background, and its forces no correction for that. Each run began with a rough one in PBEsol, from neutral atoms, whose mismatch in charge can set off a BRMIX warning there. The form and spin that it starts from were the lowest at this charge in HSE06, in a search of many sites, shapes and spins in our DFT code, on an earlier build, in which this charge is stable for some Fermi levels. That leaves out states whose carrier spreads into the host's bands. Such a search misses a lower form in about 4% of cases. r²SCAN relaxed that start, and moved each light atom (Si#2 and O#1) by ±0.02 Å along three axes. The other force constants began as the perfect supercell's in r²SCAN, with guessed springs for new bonds. Those that a local mode needs were then calculated, by further moves along it, until at least 95% of it lay along calculated moves. That analysis is by our own code. To compare methods, r²SCAN, the screened hybrid HSE06 and the GGAs PBEsol and RPBE were each set to relax the defect in a cell of 72 sites with one k-point, and to move it there along the highest of those modes, up to three (only the highest of a degenerate set), allowing for a small change in their shape. All keep that one lattice. Each method's own would change its values. There is no dispersion term, spin–orbit coupling, temperature or zero-point expansion of the lattice.", "lab_check": "For modes of heavier atoms, r²SCAN passed a check against 45 measured lines in semiconductors, with none in an oxide. It found no mode for one. Its harmonic values of the rest were 2.0% off on average and 9% at worst, and its changes between defects in one host were 8% off, with the right sign in 269 of the 270 that were over 3%. HSE06 was about 2% off, and PBEsol and RPBE 3 to 4% too low. Over both H and heavier atoms, 45 isotope shifts were 4.6% off. Most of the measured lines were read in abstracts, reviews and tables, and no mode in a gap of the host's bands was among them.", "known_error": "Most defects' modes in such crystals differ by under 3% between this cell and a smaller one. But among those for which the smaller was given up, as here, they differed by up to 15%, and no cell larger than this one was tried. Harder PAW files at 950 eV changed 115 defects' modes by 0.5% on average and 7% at most. Moving every atom changed three defects' by at most 0.2%. A mode near a band's edge can count as local in one cell and not in another, and one can be missed if it's weakly localised, above all in a gap, or if it lies mostly on a displaced neighbour. Under 1,000 cm⁻¹ HSE06's values, which come from its forces, are now and then rough. ", "definitions": "A local mode here lies outside the perfect crystal's phonon bands (over 1% above their top, or in a gap and 2.5% clear of them), and has at least 30% of its kinetic energy on the light atoms and their neighbours. The defect's other atoms may have modes of their own, which are given apart, and only where they were calculated and lie over 2% above the bands. The point group is that of the atoms within about 3 Å of the defect, to 0.05 Å. Modes that it makes degenerate are given as one, at their mean, since the cell's shape and its k-points can split them, and can lower the point group too. Wavenumbers are harmonic unless they're called anharmonic, and are for each element's commonest isotope. Whether a mode shows in infrared absorption or Raman scattering isn't calculated. A light atom's force constants and own wavenumbers are with every other atom held, along its three principal axes, and aren't lines of a spectrum. Its quartiles are those of the wavenumbers among which its kinetic energy along that axis is shared once all atoms move. Inside the host's bands these are rough, since they rest mostly on the perfect crystal's force constants, and are no sharp lines. A small v is a vacancy.", "notes": ["A smaller cell, of 72 sites, was tried first and given up. A light atom's bond came out 1.8% off the search's."], "structure_in_r²SCAN": {"shape": "One O lies between the sites, with 3 Zr at 2.04 to 2.35 Å and 4 O at 2.44 to 2.65 Å. One Si lies 0.65 Å from a 7-fold site of Zr, with 4 O at 1.63 to 1.68 Å. One O lies between the sites, with 4 Zr at 2.20 to 2.27 Å and 6 O at 2.43 to 2.70 Å. A 3-fold site of O is empty, 1.26 Å from the O, 5.06 Å from the Si and 1.21 Å from the O.", "point_group": "C1", "atoms_Å": {"O#1": "0.000 0.000 0.000", "Si#2": "-0.653 -2.099 5.891", "O#3": "-1.887 -3.062 5.429", "O#4": "-1.270 -0.740 6.593", "O#5": "-0.521 -1.446 4.361", "O#6": "0.385 -3.047 6.803", "Zr#7": "-1.811 0.453 0.830", "Zr#8": "0.671 -1.944 0.388", "Zr#9": "1.098 0.150 -2.071", "O#10": "0.180 -1.662 -1.779", "O#11": "-0.794 -1.240 1.950"}, "largest_force_left_eV/Å": 0.01}, "electrons_in_r²SCAN": {"net_spin_μB": 0, "least_gap_within_one_spin_at_the_k_point_eV": 3.95, "energies_of_other_net_spins_above_it_unrelaxed_with_72_sites_and_one_k_point_eV": {"2 μB": 4.14}}, "top_of_the_host's_phonon_bands_in_r²SCAN": "806 cm⁻¹, from the force constants of a perfect cell of 144 sites. Those lack the long-range field of the longest longitudinal optical waves, which may lie higher, or in a gap. Without that field a gap among the optical bands can also close, and a mode in it then isn't listed.", "local_modes": [{"r²SCAN_wavenumber_cm⁻¹": 966, "degeneracy": 1, "lies": "20% above the host's phonon bands", "motion": "It mainly stretches O#3–Si#2.", "shares_of_its_kinetic_energy": {"O#3": 0.65, "Si#2": 0.18, "O#5": 0.13}, "moves_for_a_longest_of_1": {"Si#2": "0.29 0.16 0.23", "O#3": "-0.74 -0.66 -0.11", "O#4": "-0.02 0.07 0.05", "O#5": "0.12 0.21 -0.37"}, "changes_of_bonds_with_those_moves": {"Si#2–O#3": 1.36, "Si#2–O#5": 0.56, "Si#2–O#6": -0.23}, "isotopes_in_r²SCAN": [{"change": "³⁰Si in place of ²⁸Si at Si#2", "wavenumber_cm⁻¹": 960, "shift_cm⁻¹": -5.7}, {"change": "¹⁸O in place of ¹⁶O at O#3", "wavenumber_cm⁻¹": 934, "shift_cm⁻¹": -32.7}], "by_method_with_72_sites_and_one_k_point_cm⁻¹": {"r²SCAN": 991, "HSE06": 992, "PBEsol": 955, "RPBE": 968}, "methods'_range_as_%_of_their_mean": 3.7}, {"r²SCAN_wavenumber_cm⁻¹": 901, "degeneracy": 1, "lies": "12% above the host's phonon bands", "shares_of_its_kinetic_energy": {"O#4": 0.39, "Si#2": 0.29, "O#5": 0.21, "O#3": 0.03}, "moves_for_a_longest_of_1": {"Si#2": "0.06 -0.65 0.07", "O#3": "0.20 0.16 0.08", "O#4": "-0.32 0.76 0.56", "O#5": "0.16 0.29 -0.66", "O#6": "-0.12 0.14 -0.11", "O#11": "0.03 0.01 0.10"}, "changes_of_bonds_with_those_moves": {"Si#2–O#3": -0.59, "Si#2–O#4": 1.52, "Si#2–O#5": 1.04, "Si#2–O#6": -0.65}, "isotopes_in_r²SCAN": [{"change": "³⁰Si in place of ²⁸Si at Si#2", "wavenumber_cm⁻¹": 892, "shift_cm⁻¹": -8.6}], "by_method_with_72_sites_and_one_k_point_cm⁻¹": {"r²SCAN": 919, "HSE06": 924, "PBEsol": 886, "RPBE": 897}, "methods'_range_as_%_of_their_mean": 4.1}, {"r²SCAN_wavenumber_cm⁻¹": 844, "degeneracy": 1, "lies": "5% above the host's phonon bands, but so near them that the longest longitudinal optical waves, which the cell lacks, may reach it", "shares_of_its_kinetic_energy": {"O#5": 0.27, "O#4": 0.25, "Si#2": 0.25, "O#3": 0.07, "O#6": 0.02}, "moves_for_a_longest_of_1": {"Si#2": "-0.30 -0.02 0.66", "O#3": "0.38 0.31 0.09", "O#4": "0.31 -0.74 -0.54", "O#5": "0.25 0.45 -0.86", "O#6": "-0.13 0.12 -0.21", "O#11": "0.05 0.00 0.23"}, "changes_of_bonds_with_those_moves": {"Si#2–O#3": -0.55, "Si#2–O#4": -1.33, "Si#2–O#5": 1.62, "Si#2–O#6": -0.44, "O#1–O#11": 0.15}, "isotopes_in_r²SCAN": [{"change": "³⁰Si in place of ²⁸Si at Si#2", "wavenumber_cm⁻¹": 837, "shift_cm⁻¹": -6.9}], "by_method_with_72_sites_and_one_k_point_cm⁻¹": {"r²SCAN": 856, "HSE06": 858, "PBEsol": 825, "RPBE": 837}, "methods'_range_as_%_of_their_mean": 4.0}], "light_atoms_in_r²SCAN": [{"atom": "Si#2", "neighbours_Å": {"O#3": 1.631, "O#4": 1.65, "O#5": 1.668, "O#6": 1.676}, "principal_axes": [{"axis": "-0.61 0.13 -0.78", "force_constant_eV/Å²": 43.3, "own_wavenumber_cm⁻¹": 649, "quartiles_cm⁻¹": [370, 620, 800]}, {"axis": "-0.07 -0.99 -0.11", "force_constant_eV/Å²": 41.0, "own_wavenumber_cm⁻¹": 631, "quartiles_cm⁻¹": [330, 540, 900]}, {"axis": "0.79 0.01 -0.61", "force_constant_eV/Å²": 29.9, "own_wavenumber_cm⁻¹": 539, "quartiles_cm⁻¹": [280, 430, 700]}]}, {"atom": "O#1", "neighbours_Å": {"Zr#7": 2.042, "Zr#8": 2.093, "Zr#9": 2.349, "O#10": 2.442, "O#11": 2.444}, "principal_axes": [{"axis": "0.65 -0.70 -0.30", "force_constant_eV/Å²": 19.3, "own_wavenumber_cm⁻¹": 573, "quartiles_cm⁻¹": [450, 570, 680]}, {"axis": "0.42 0.66 -0.63", "force_constant_eV/Å²": 14.5, "own_wavenumber_cm⁻¹": 497, "quartiles_cm⁻¹": [390, 490, 600]}, {"axis": "-0.63 -0.28 -0.72", "force_constant_eV/Å²": 6.56, "own_wavenumber_cm⁻¹": 334, "quartiles_cm⁻¹": [190, 280, 420]}]}], "bonds_by_method_with_72_sites_and_one_k_point_Å": {"mean from Si#2 to O#3, O#4, O#5 and O#6": {"r²SCAN": 1.653, "HSE06": 1.651, "PBEsol": 1.667, "RPBE": 1.664}, "mean from O#1 to Zr#7 and Zr#8": {"r²SCAN": 2.089, "HSE06": 2.082, "PBEsol": 2.089, "RPBE": 2.093}}, "host_crystal": {"primitive_cell_Å": ["5.1534 0.0000 -0.0098", "0.0000 5.2249 0.0000", "-0.8617 0.0000 5.2606"], "supercell_matrices": {"144 sites": [[-1, -2, -1], [1, -2, 1], [-2, 1, 1]], "72 sites": [[-1, 1, 1], [-1, -1, 1], [1, 0, 2]]}}, "run_times": ["r²SCAN relaxation, force constants and local modes, in VASP, in the small cell (73 atoms): 2,875 s on 16 vCPUs (AMD EPYC).", "r²SCAN relaxation, force constants and local modes, in VASP, in the main cell (145 atoms): 9,366 s on 32 vCPUs (AMD EPYC).", "r²SCAN relaxation and displacements, in VASP, in the small cell (73 atoms): 3,441 s on 16 vCPUs (AMD EPYC).", "HSE06 relaxation and displacements, in VASP, in the small cell (73 atoms): 4,669 s on 32 vCPUs (AMD EPYC).", "PBEsol relaxation and displacements, in VASP, in the small cell (73 atoms): 910 s on 16 vCPUs (Intel Xeon).", "RPBE relaxation and displacements, in VASP, in the small cell (73 atoms): 1,106 s on 16 vCPUs (Intel Xeon).", "r²SCAN single point at another spin, in VASP, in the small cell (73 atoms): 243 s on 16 vCPUs (Intel Xeon)."]}